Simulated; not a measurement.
{"series": "The (110) films of NiSi2 (fluorite)", "what_changes": "the thickness", "about": "These values are gathered from the members' own records, and the series may have further members that aren't given here. A pair of members is compared in the methods that have both. The methods disagree on it if two put it in opposite orders, each by more than any stated margin, and it's otherwise too close to tell if one is within that margin. Signs are counted likewise. A percentage is null where the mean size is within the margin. Agreement between methods doesn't show that they're right.", "quantities": [{"quantity": "the ballistic conductance per area along [1-10], in 1/(fΩ m²)", "methods_and_checks": ["Plane-wave DFT in VASP, for perfect, free-standing cuts through the crystal, relaxed in r²SCAN in their shortest repeat, and scaled to each other method's lattice. Sizes are nominal. The ballistic conductance counts the open channels at 300 K, and isn't a resistivity. It hasn't been checked against measurements."], "members": [{"member": "0.38 nm, of Ni2Si4", "r²SCAN": 0.434, "PBEsol": 0.497, "RPBE": 0.445}, {"member": "0.76 nm, of Ni4Si8", "r²SCAN": 0.443, "PBEsol": 0.498, "RPBE": 0.501}, {"member": "1.14 nm, of Ni6Si12", "r²SCAN": 0.327, "PBEsol": 0.381, "RPBE": 0.382}, {"member": "1.71 nm, of Ni9Si18", "r²SCAN": 0.417, "PBEsol": 0.454, "RPBE": 0.464}, {"member": "3.05 nm, of Ni16Si32", "r²SCAN": 0.418, "PBEsol": 0.433, "RPBE": 0.442}], "agreement": {"margin": 0.02, "all methods": {"on_each_member's_sign": {"agree": 5, "disagree": 0}, "on_each_pair's_order": {"agree": 6, "disagree": 0, "too_close_to_tell": 4}}, "PBEsol against r²SCAN": {"on_each_member's_sign": {"agree": 5, "disagree": 0}, "on_each_pair's_order": {"agree": 6, "disagree": 0, "too_close_to_tell": 4}, "mean_difference": 0.0448, "mean_absolute_difference_as_percent_of_the_mean_size": 11.0, "mean_absolute_difference_in_changes_between_members_as_percent_of_their_mean_size": 45.8}, "RPBE against r²SCAN": {"on_each_member's_sign": {"agree": 5, "disagree": 0}, "on_each_pair's_order": {"agree": 6, "disagree": 0, "too_close_to_tell": 4}, "mean_difference": 0.039, "mean_absolute_difference_as_percent_of_the_mean_size": 9.6, "mean_absolute_difference_in_changes_between_members_as_percent_of_their_mean_size": 50.2}}}, {"quantity": "the ballistic conductance per area along [001], in 1/(fΩ m²)", "methods_and_checks": ["Plane-wave DFT in VASP, for perfect, free-standing cuts through the crystal, relaxed in r²SCAN in their shortest repeat, and scaled to each other method's lattice. Sizes are nominal. The ballistic conductance counts the open channels at 300 K, and isn't a resistivity. It hasn't been checked against measurements."], "members": [{"member": "0.38 nm, of Ni2Si4", "r²SCAN": 0.652, "PBEsol": 0.708, "RPBE": 0.652}, {"member": "0.76 nm, of Ni4Si8", "r²SCAN": 0.492, "PBEsol": 0.562, "RPBE": 0.547}, {"member": "1.14 nm, of Ni6Si12", "r²SCAN": 0.498, "PBEsol": 0.521, "RPBE": 0.495}, {"member": "1.71 nm, of Ni9Si18", "r²SCAN": 0.514, "PBEsol": 0.537, "RPBE": 0.543}, {"member": "3.05 nm, of Ni16Si32", "r²SCAN": 0.485, "PBEsol": 0.499, "RPBE": 0.506}], "agreement": {"margin": 0.02, "all methods": {"on_each_member's_sign": {"agree": 5, "disagree": 0}, "on_each_pair's_order": {"agree": 5, "disagree": 1, "too_close_to_tell": 4}}, "PBEsol against r²SCAN": {"on_each_member's_sign": {"agree": 5, "disagree": 0}, "on_each_pair's_order": {"agree": 5, "disagree": 1, "too_close_to_tell": 4}, "mean_difference": 0.0372, "mean_absolute_difference_as_percent_of_the_mean_size": 7.0, "mean_absolute_difference_in_changes_between_members_as_percent_of_their_mean_size": 40.7}, "RPBE against r²SCAN": {"on_each_member's_sign": {"agree": 5, "disagree": 0}, "on_each_pair's_order": {"agree": 5, "disagree": 0, "too_close_to_tell": 5}, "mean_difference": 0.0204, "mean_absolute_difference_as_percent_of_the_mean_size": 4.1, "mean_absolute_difference_in_changes_between_members_as_percent_of_their_mean_size": 40.7}}}, {"quantity": "the excess energy over the bulk and any surplus element, for the nominal surface, as a mean of both faces, in J/m²", "methods_and_checks": ["Plane-wave DFT in VASP, for perfect, free-standing cuts through the crystal, relaxed in r²SCAN in their shortest repeat, and scaled to each other method's lattice. Sizes are nominal. The ballistic conductance counts the open channels at 300 K, and isn't a resistivity. It hasn't been checked against measurements."], "members": [{"member": "0.38 nm, of Ni2Si4", "r²SCAN": 1.36, "PBEsol": 1.46, "RPBE": 1.05}, {"member": "0.76 nm, of Ni4Si8", "r²SCAN": 1.22, "PBEsol": 1.33, "RPBE": 0.94}, {"member": "1.14 nm, of Ni6Si12", "r²SCAN": 1.21, "PBEsol": 1.32, "RPBE": 0.93}, {"member": "1.71 nm, of Ni9Si18", "r²SCAN": 1.23, "PBEsol": 1.35, "RPBE": 0.96}, {"member": "3.05 nm, of Ni16Si32", "r²SCAN": 1.22, "PBEsol": 1.33, "RPBE": 0.94}], "agreement": {"margin": 0.03, "all methods": {"on_each_member's_sign": {"agree": 5, "disagree": 0}, "on_each_pair's_order": {"agree": 4, "disagree": 0, "too_close_to_tell": 6}}, "PBEsol against r²SCAN": {"on_each_member's_sign": {"agree": 5, "disagree": 0}, "on_each_pair's_order": {"agree": 4, "disagree": 0, "too_close_to_tell": 6}, "mean_difference": 0.11, "mean_absolute_difference_as_percent_of_the_mean_size": 8.8, "mean_absolute_difference_in_changes_between_members_as_percent_of_their_mean_size": 12.9}, "RPBE against r²SCAN": {"on_each_member's_sign": {"agree": 5, "disagree": 0}, "on_each_pair's_order": {"agree": 4, "disagree": 0, "too_close_to_tell": 6}, "mean_difference": -0.284, "mean_absolute_difference_as_percent_of_the_mean_size": 22.8, "mean_absolute_difference_in_changes_between_members_as_percent_of_their_mean_size": 25.8}}}]}